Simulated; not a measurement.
{"material": "C2/m Nb₂Se(001) on R-3m NaTmS₂(10-14)", "family": "metals on semiconductors and insulators", "design": {"substrate": "NaTmS2", "film": "Nb2Se", "fit": 1}, "method": "One abrupt interface between two stoichiometric slabs in vacuum, at 0 K, with the film strained to the substrate. Indices are on the axes of each space group's standard setting. Each crystal was relaxed beforehand in r²SCAN+rVV10 in VASP. The learned potential PET-MAD ranked its faces and endings, and with D3 chose the arrangement, and but for magnetic metals and some other magnets set the film's thinning and inner displacements and each slab's far face, which DFT holds as they are. r²SCAN+rVV10 in our DFT code (PAW, 480 eV, dipole correction) relaxed up to 6 Å on each side of the interface, and the same atoms of each slab alone, for up to three pairs of endings. The values are those of the pair with the highest work of separation less the cost of its two cuts, which is the potential's less what the bare slabs gain in DFT. Band edges are those of the unstrained bulk crystals in HSE06, plus any spin–orbit shift from r²SCAN in VASP, lined up by the atoms' potentials in each slab's middle, and followed to the interface along any field there.", "check_against_measurements": {"summary": "The barriers were compared with published measurements on 249 pairs, whatever face was measured and with a pair's two barriers related by its measured gap, and were 0.45 eV off for electrons and 0.53 for holes (root mean square), with the largest misses on wide gaps. Their differences between two substrates under one metal beat predicting none, though for electrons only narrowly without the gaps of over 5 eV, but those between two metals on one substrate didn't: they were 0.44 eV off against 0.38, though 70% of those measured at 0.2 eV or more had the right sign. The works were compared with those of 62 pairs, mostly from liquid drops on ceramics or glass and then raised by 28% (the median by which the solid metals' calculated surface energies exceed their liquids' measured surface tensions), and were 0.76 J/m² too high on average, most of all on nitrides, SiC and diamond, and their differences were worse than predicting none (1.04 against 0.54 J/m²). The dipole is unchecked. Where two metals' barriers were calculated to differ by 0.65 eV or more, the measured difference was typically a third of that, so a ranking of metals is the calculation's, and may not hold in real contacts. The 25 electron barriers that were calculated at 0.6 eV or less, with 1.5 eV or more for holes, were 0.5 eV too low on average. About a fifth of the library was added after this comparison: most of its magnets, ordered alloys and semimetals, every crystal of over 24 atoms, and those with Pr, Nd or a noble gas. Eleven electron barriers with those metals, seven of them Cr's, were then 0.77 eV off, or 0.43 without Cr on BN, which was 2.2 eV too low. Three more were stopped unfinished.", "properties": {"electron barrier": {"bar": "missed, with an error in a change of substrate of 0.63 eV, against a bar of 0.40 and 1.31 for predicting no change", "least_change_taken_as_resolved": "0.65 eV"}, "hole barrier": {"bar": "missed, with an error in a change of substrate of 0.80 eV, against a bar of 0.40 and 1.71 for predicting no change", "least_change_taken_as_resolved": "0.8 eV"}}, "failed": {"a barrier's change between two metals on one substrate": "an error of 0.44 eV, against a bar of 0.40 and 0.38 for predicting no change", "work of separation": "an error in a change of 1.04 J/m², against a bar of 0.45 and 0.54 for predicting no change"}}, "known_limit": "Against measurements of liquid metals on crystals with a gap, this method's works of separation did worse than predicting no change. They are those of ideal, clean faces, and can be many times the measured ones, above all on diamond, SiC and nitrides. Where our DFT code holds a lanthanide's 4f shell in the core, it uses pslibrary's PAW files with an added f projector. That projector was set by agreement with VASP, so a repeat in VASP isn't wholly independent.", "warnings": ["The 4f electrons of Tm are held in the core, as for a trivalent atom, by pslibrary's PAW files with an added f projector that was set by agreement with VASP.", "Nothing tests how far the two crystals would react in time, or whether this interface could be grown. Other faces, endings or oxygen contents can give very different values."], "substrate": {"formula": "NaTmS2", "space_group": "R-3m", "lattice_lengths_A": [3.896, 3.896, 19.649], "face": "(10-14)", "cells_in_the_ending": 1, "outer_planes_before_relaxing": "NaTmS₂, NaTmS₂ at 2.9 Å", "on_the_relaxed_bare_face": "each element's outermost atom lies at a depth of 0.0 Å for S, 0.1 Å for Na and 0.3 Å for Tm", "hse06_gap_eV": 3.17, "r2scan_rvv10_gap_without_spin_orbit_coupling_eV": 2.67, "spin_orbit_coupling_included": true, "bare_ionisation_energy_eV": 5.76, "bare_electron_affinity_eV": 2.6}, "film": {"formula": "Nb2Se", "space_group": "C2/m", "lattice_lengths_A": [13.995, 3.426, 9.312], "face": "(001)", "cells_in_the_ending": 1, "outer_planes_before_relaxing": "NbSe, Se at 0.6 Å, Nb₂ at 2.3 Å, Nb at 2.6 Å", "on_the_relaxed_bare_face": "each element's outermost atom lies at a depth of 0.0 Å for Se and 0.3 Å for Nb", "note": "The lattice lengths are the unstrained crystal's, and the bare levels the strained film's.", "bare_work_function_eV": 3.67}, "fit": "5 cells of Nb₂Se(001) on 4 of NaTmS₂(10-14), with [1-30] along [3-2-1-1], in 123.8 Å² and 232 atoms; the film is strained by +3.5% and −0.2% in the plane and −1.3% along its normal", "values": {"electron_barrier_eV": 1.03, "hole_barrier_eV": 2.14, "work_of_separation_J_per_m2": 0.64, "shortest_distance_across_A": 2.67, "interface_dipole_eV": 0.04}, "standard_errors": {}, "definitions": {"electron_barrier_eV": "The substrate's conduction edge less the Fermi level.", "hole_barrier_eV": "The Fermi level less the substrate's valence edge.", "work_of_separation_J_per_m2": "The energy to part the interface into two relaxed slabs, with the film still strained.", "shortest_distance_across_A": "The shortest distance between an atom of the substrate and one of the film.", "interface_dipole_eV": "How far joining raises the film's levels against the substrate's, from where a common vacuum level puts them."}, "search": ["the learned potential PET-MAD, with D3's dispersion, relaxed 32 placings, and has a work of separation of 0.78 J/m² for this one", "NaTmS₂ ends, before relaxing and in one cell of its face, in NaTmS₂, NaTmS₂ at 2.9 Å", "Nb₂Se ends, before relaxing and in one cell of its face, in NbSe, Se at 0.6 Å, Nb₂ at 2.3 Å, Nb at 2.6 Å", "the potential has no spin, and was given Y in place of Tm"], "other_endings": [], "bonding": "shortest distance across 2.67 Å (Nb–S, the film's atom first); contacts within 1.17 times their covalent radii and 0.7 Å of both atoms' shortest: Nb–S 3.2 per nm² at 2.67–3.00 Å, Se–Tm 3.2 per nm² at 3.02–3.27 Å, Se–Na 1.6 per nm² at 3.07–3.17 Å, Nb–Na 1.6 per nm² at 3.36–3.43 Å, Nb–Tm 1.6 per nm² at 3.42–3.50 Å", "structure": {"cell_A": [[3.896, 7.946, 0.0], [-11.688, 7.946, 0.0], [0.0, 0.0, 50.4]], "symbols": "S Na Tm S S Na Tm S S Na Tm S S Na Tm S S Na Tm S S Na Tm S S Na Tm S S Na Tm S S Na Tm S S Na Tm S S Na Tm S S Na Tm S S Na Tm S S Na Tm S S Na Tm S S Na Tm S S Na Tm S S Na Tm S S Na Tm S S Na Tm S S Na Tm S S Na Tm S S Na Tm S S Na Tm S S Na Tm S S Na Tm S S Na Tm S S Na Tm S Nb Se Se Nb Nb Nb Nb Nb Nb Se Se Nb Nb Se Se Nb Nb Nb Nb Nb Nb Se Se Nb Nb Se Se Nb Nb Nb Nb Nb Nb Se Se Nb Nb Se Se Nb Nb Nb Nb Nb Nb Se Se Nb Nb Se Se Nb Nb Nb Nb Nb Nb Se Se Nb Nb Se Se Nb Nb Nb Nb Nb Nb Se Se Nb Nb Se Se Nb Nb Nb Nb Nb Nb Se Se Nb Nb Se Se Nb Nb Nb Nb Nb Nb Se Se Nb Nb Se Se Nb Nb Nb Nb Nb Nb Se Se Nb Nb Se Se Nb Nb Nb Nb Nb Nb Se Se Nb", "substrate_atoms": 112, "positions_from_the_learned_potential_A": [[-5.84, 14.39, 7.33], [-7.79, 12.32, 7.46], [-7.79, 8.22, 7.63], [-5.84, 10.15, 7.54], [-7.79, 8.38, 10.27], [-5.84, 14.24, 10.27], [-5.84, 10.31, 10.27], [-3.9, 12.18, 10.37], [-5.84, 10.36, 13.04], [-7.79, 8.25, 13.12], [-7.79, 12.22, 13.12], [-5.84, 14.09, 13.21], [-7.79, 12.27, 15.82], [-5.84, 10.16, 15.91], [-5.84, 14.13, 15.91], [-3.9, 8.05, 15.99], [-5.84, 14.18, 18.6], [-7.79, 12.07, 18.69], [-7.79, 8.1, 18.69], [-5.84, 9.96, 18.77], [-7.78, 8.13, 21.48], [-5.87, 14.01, 21.5], [-5.83, 10.01, 21.56], [-3.94, 11.96, 21.56], [-5.69, 10.15, 24.54], [-7.75, 7.98, 24.41], [-7.87, 11.93, 24.43], [-5.96, 13.84, 24.62], [-5.84, 6.44, 7.33], [-3.89, 12.32, 7.46], [-3.9, 8.22, 7.63], [-1.95, 10.15, 7.54], [-3.9, 8.38, 10.27], [-5.84, 6.29, 10.27], [-1.95, 10.31, 10.27], [-3.9, 4.24, 10.37], [-1.95, 10.36, 13.04], [-3.9, 8.25, 13.12], [-3.9, 12.22, 13.12], [-5.84, 6.14, 13.21], [-3.9, 12.27, 15.82], [-1.95, 10.16, 15.91], [-5.84, 6.19, 15.91], [-0.0, 8.05, 15.99], [-5.84, 6.23, 18.6], [-3.9, 12.07, 18.69], [-3.9, 8.1, 18.69], [-1.95, 9.96, 18.77], [-3.88, 8.14, 21.45], [-5.83, 6.07, 21.47], [-1.94, 10.06, 21.47], [-3.86, 4.02, 21.59], [-1.98, 10.14, 24.14], [-3.92, 8.01, 24.23], [-3.84, 12.14, 24.24], [-5.81, 5.99, 24.25], [1.95, 6.44, 7.33], [0.0, 4.38, 7.46], [0.0, 0.28, 7.63], [-9.74, 10.15, 7.54], [0.0, 0.43, 10.27], [1.95, 6.29, 10.27], [-9.74, 10.31, 10.27], [-7.79, 12.18, 10.37], [-9.74, 10.36, 13.04], [0.0, 0.3, 13.12], [0.0, 4.28, 13.12], [1.95, 6.14, 13.21], [0.0, 4.32, 15.82], [-9.74, 10.16, 15.91], [1.95, 6.19, 15.91], [-7.79, 8.05, 15.99], [1.95, 6.23, 18.6], [0.0, 4.13, 18.69], [0.0, 0.15, 18.69], [-9.74, 9.96, 18.77], [-0.0, 0.17, 21.42], [1.94, 6.04, 21.52], [-9.74, 10.01, 21.52], [-7.76, 11.89, 21.71], [-9.78, 9.97, 24.23], [3.79, 7.86, 24.14], [0.04, 3.99, 24.3], [1.91, 5.84, 24.36], [-1.95, 6.44, 7.33], [-3.89, 4.38, 7.46], [0.0, 8.22, 7.63], [-1.95, 2.21, 7.54], [0.0, 8.38, 10.27], [-1.95, 6.29, 10.27], [-1.95, 2.36, 10.27], [-0.0, 4.24, 10.37], [-1.95, 2.41, 13.04], [0.0, 8.25, 13.12], [-3.9, 4.28, 13.12], [-1.95, 6.14, 13.21], [-3.9, 4.32, 15.82], [-1.95, 2.22, 15.91], [-1.95, 6.19, 15.91], [-0.0, 0.11, 15.99], [-1.95, 6.23, 18.6], [-3.9, 4.13, 18.69], [-0.0, 8.1, 18.69], [-1.95, 2.02, 18.77], [-0.02, 8.13, 21.46], [-1.94, 6.07, 21.43], [-1.96, 2.07, 21.52], [-0.02, 3.99, 21.6], [-1.96, 2.13, 24.24], [0.0, 7.97, 24.38], [-3.98, 4.06, 24.3], [-2.01, 5.8, 24.93], [-0.4, 2.68, 42.83], [2.51, 8.15, 43.07], [-9.54, 9.92, 42.65], [1.05, 9.39, 41.08], [0.1, 0.95, 40.82], [1.38, 3.57, 40.64], [1.92, 7.83, 38.76], [-0.76, 2.48, 38.59], [-9.51, 9.96, 38.37], [1.14, 9.44, 36.8], [0.77, 3.25, 36.41], [-0.22, 0.78, 36.28], [-0.05, 2.88, 33.95], [2.86, 8.36, 33.82], [-9.2, 10.11, 33.43], [1.45, 9.59, 31.87], [0.48, 1.18, 31.64], [1.72, 3.76, 31.48], [2.26, 8.07, 29.58], [-0.39, 2.73, 29.42], [-9.13, 10.18, 29.17], [-2.36, 1.77, 27.61], [0.98, 3.56, 27.18], [0.2, 1.03, 27.4], [-1.96, 5.85, 42.83], [-2.94, 3.39, 43.07], [0.59, 5.15, 42.65], [-4.41, 4.62, 41.08], [-1.45, 4.13, 40.82], [-0.18, 6.75, 40.64], [-3.54, 3.06, 38.76], [-2.32, 5.66, 38.59], [0.62, 5.2, 38.37], [-4.32, 4.68, 36.8], [-0.79, 6.43, 36.41], [-1.78, 3.96, 36.28], [-1.61, 6.06, 33.95], [-2.59, 3.59, 33.82], [0.93, 5.34, 33.43], [-4.01, 4.82, 31.87], [-1.07, 4.36, 31.64], [0.19, 6.97, 31.5], [-3.21, 3.33, 29.55], [-1.88, 5.93, 29.49], [1.05, 5.4, 29.22], [-4.18, 4.67, 27.39], [-0.27, 6.75, 27.37], [-1.56, 4.44, 27.29], [-3.52, 9.03, 42.83], [-4.5, 6.56, 43.07], [-0.97, 8.33, 42.65], [-5.97, 7.8, 41.08], [-3.01, 7.31, 40.82], [-1.74, 9.93, 40.64], [-5.09, 6.24, 38.76], [-3.88, 8.84, 38.59], [-0.94, 8.37, 38.37], [-5.88, 7.85, 36.8], [-2.35, 9.61, 36.41], [-3.34, 7.14, 36.28], [-3.16, 9.24, 33.95], [-4.15, 6.77, 33.82], [-0.63, 8.52, 33.43], [-5.57, 8.0, 31.87], [-2.63, 7.53, 31.64], [-1.41, 10.12, 31.48], [-4.71, 6.36, 29.51], [-3.56, 9.01, 29.43], [-0.58, 8.62, 29.22], [-5.46, 7.95, 27.53], [-2.16, 9.63, 27.23], [-2.88, 7.01, 27.28], [-5.08, 12.21, 42.83], [-6.06, 9.74, 43.07], [-2.53, 11.51, 42.65], [-7.52, 10.98, 41.08], [-4.57, 10.48, 40.82], [-7.19, 5.16, 40.64], [-6.65, 9.42, 38.76], [-5.43, 12.02, 38.59], [-2.49, 11.55, 38.37], [-7.44, 11.03, 36.8], [-3.91, 12.78, 36.41], [-4.9, 10.31, 36.28], [-4.72, 12.42, 33.95], [-5.71, 9.94, 33.82], [-2.18, 11.7, 33.43], [-7.12, 11.17, 31.87], [-4.19, 10.71, 31.64], [-6.86, 5.36, 31.46], [-6.32, 9.61, 29.48], [-5.08, 12.22, 29.38], [-2.17, 11.66, 29.15], [-7.21, 11.28, 27.5], [-3.58, 12.89, 27.18], [-4.71, 10.48, 27.22], [-10.53, 7.44, 42.83], [-7.62, 12.92, 43.07], [-7.98, 6.74, 42.65], [2.61, 6.21, 41.08], [-6.13, 13.66, 40.82], [-8.75, 8.34, 40.64], [-8.21, 12.6, 38.76], [-6.99, 15.19, 38.59], [-7.95, 6.78, 38.37], [2.69, 6.26, 36.8], [-9.36, 8.02, 36.41], [-6.46, 13.49, 36.28], [-10.18, 7.65, 33.95], [-7.27, 13.12, 33.82], [-7.64, 6.93, 33.43], [3.01, 6.41, 31.87], [-5.75, 13.89, 31.64], [-8.4, 8.54, 31.45], [-7.85, 12.82, 29.57], [-10.5, 7.48, 29.4], [-7.54, 6.94, 29.15], [3.11, 6.51, 27.58], [-8.95, 8.25, 27.24], [-6.05, 13.73, 27.22]], "relaxed_positions_A": [[-5.84, 14.39, 7.33], [-7.79, 12.32, 7.46], [-7.79, 8.22, 7.63], [-5.84, 10.15, 7.54], [-7.79, 8.38, 10.27], [-5.84, 14.24, 10.27], [-5.84, 10.31, 10.27], [-3.9, 12.18, 10.37], [-5.84, 10.36, 13.04], [-7.79, 8.25, 13.12], [-7.79, 12.22, 13.12], [-5.84, 14.09, 13.21], [-7.79, 12.27, 15.82], [-5.84, 10.16, 15.91], [-5.84, 14.13, 15.91], [-3.9, 8.05, 15.99], [-5.84, 14.18, 18.6], [-7.79, 12.07, 18.69], [-7.79, 8.1, 18.69], [-5.84, 9.96, 18.77], [-7.77, 8.16, 21.41], [-5.85, 14.0, 21.51], [-5.82, 10.0, 21.52], [-3.93, 11.9, 21.55], [-5.72, 10.14, 24.39], [-7.73, 7.94, 24.38], [-7.85, 11.91, 24.3], [-5.94, 13.78, 24.51], [-5.84, 6.44, 7.33], [-3.89, 12.32, 7.46], [-3.9, 8.22, 7.63], [-1.95, 10.15, 7.54], [-3.9, 8.38, 10.27], [-5.84, 6.29, 10.27], [-1.95, 10.31, 10.27], [-3.9, 4.24, 10.37], [-1.95, 10.36, 13.04], [-3.9, 8.25, 13.12], [-3.9, 12.22, 13.12], [-5.84, 6.14, 13.21], [-3.9, 12.27, 15.82], [-1.95, 10.16, 15.91], [-5.84, 6.19, 15.91], [0.0, 8.05, 15.99], [-5.84, 6.23, 18.6], [-3.9, 12.07, 18.69], [-3.9, 8.1, 18.69], [-1.95, 9.96, 18.77], [-3.88, 8.16, 21.38], [-5.83, 6.05, 21.44], [-1.94, 10.04, 21.44], [-3.86, 3.96, 21.54], [-1.96, 10.13, 24.06], [-3.91, 7.98, 24.19], [-3.83, 12.09, 24.21], [-5.79, 5.89, 24.19], [1.95, 6.44, 7.33], [0.0, 4.38, 7.46], [0.0, 0.28, 7.63], [-9.74, 10.15, 7.54], [0.0, 0.43, 10.27], [1.95, 6.29, 10.27], [-9.74, 10.31, 10.27], [-7.79, 12.18, 10.37], [-9.74, 10.36, 13.04], [0.0, 0.3, 13.12], [0.0, 4.28, 13.12], [1.95, 6.14, 13.21], [0.0, 4.32, 15.82], [-9.74, 10.16, 15.91], [1.95, 6.19, 15.91], [-7.79, 8.05, 15.99], [1.95, 6.23, 18.6], [0.0, 4.13, 18.69], [0.0, 0.15, 18.69], [-9.74, 9.96, 18.77], [0.0, 0.19, 21.36], [1.93, 6.02, 21.49], [-9.73, 10.0, 21.48], [-7.76, 11.85, 21.64], [-9.75, 9.98, 24.14], [3.81, 7.83, 24.09], [0.05, 3.95, 24.25], [1.93, 5.77, 24.28], [-1.95, 6.44, 7.33], [-3.89, 4.38, 7.46], [0.0, 8.22, 7.63], [-1.95, 2.21, 7.54], [0.0, 8.38, 10.27], [-1.95, 6.29, 10.27], [-1.95, 2.36, 10.27], [-0.0, 4.24, 10.37], [-1.95, 2.41, 13.04], [0.0, 8.25, 13.12], [-3.9, 4.28, 13.12], [-1.95, 6.14, 13.21], [-3.9, 4.32, 15.82], [-1.95, 2.22, 15.91], [-1.95, 6.19, 15.91], [0.0, 0.11, 15.99], [-1.95, 6.23, 18.6], [-3.9, 4.13, 18.69], [0.0, 8.1, 18.69], [-1.95, 2.02, 18.77], [-0.02, 8.15, 21.39], [-1.93, 6.05, 21.49], [-1.95, 2.06, 21.48], [-0.01, 3.93, 21.57], [-1.95, 2.12, 24.14], [0.02, 7.93, 24.38], [-3.96, 4.01, 24.19], [-2.01, 5.73, 24.77], [-0.44, 2.62, 42.78], [2.48, 8.09, 43.02], [-9.58, 9.86, 42.6], [1.01, 9.33, 41.03], [0.07, 0.89, 40.77], [1.34, 3.52, 40.59], [1.88, 7.77, 38.71], [-0.79, 2.42, 38.54], [-9.54, 9.9, 38.31], [1.1, 9.38, 36.75], [0.73, 3.19, 36.36], [-0.26, 0.72, 36.23], [-0.08, 2.82, 33.9], [2.82, 8.3, 33.77], [-9.23, 10.05, 33.38], [1.41, 9.53, 31.82], [0.45, 1.12, 31.59], [1.67, 3.7, 31.42], [2.24, 8.05, 29.53], [-0.4, 2.7, 29.36], [-9.14, 10.18, 29.16], [-2.37, 1.74, 27.56], [0.97, 3.49, 27.1], [0.19, 0.95, 27.33], [-2.0, 5.79, 42.78], [-2.98, 3.33, 43.02], [0.55, 5.09, 42.6], [-4.44, 4.56, 41.03], [-1.49, 4.07, 40.77], [-0.22, 6.69, 40.59], [-3.57, 3.0, 38.71], [-2.35, 5.6, 38.54], [0.59, 5.14, 38.31], [-4.36, 4.62, 36.75], [-0.83, 6.37, 36.36], [-1.82, 3.9, 36.23], [-1.64, 6.0, 33.9], [-2.63, 3.53, 33.77], [0.9, 5.28, 33.38], [-4.04, 4.76, 31.82], [-1.11, 4.3, 31.59], [0.14, 6.89, 31.42], [-3.22, 3.28, 29.5], [-1.92, 5.89, 29.43], [1.02, 5.37, 29.18], [-4.16, 4.67, 27.38], [-0.33, 6.7, 27.29], [-1.55, 4.41, 27.23], [-3.55, 8.97, 42.78], [-4.53, 6.51, 43.02], [-1.01, 8.27, 42.6], [-6.0, 7.74, 41.03], [-3.05, 7.25, 40.77], [-1.77, 9.87, 40.59], [-5.13, 6.18, 38.71], [-3.91, 8.78, 38.54], [-0.97, 8.31, 38.31], [-5.91, 7.79, 36.75], [-2.39, 9.55, 36.36], [-3.38, 7.08, 36.23], [-3.2, 9.18, 33.9], [-4.19, 6.71, 33.77], [-0.66, 8.46, 33.38], [-5.6, 7.94, 31.82], [-2.67, 7.47, 31.59], [-1.45, 10.05, 31.41], [-4.76, 6.34, 29.46], [-3.57, 8.98, 29.38], [-0.61, 8.61, 29.18], [-5.49, 7.95, 27.49], [-2.17, 9.63, 27.16], [-2.91, 7.04, 27.26], [-5.11, 12.15, 42.78], [-6.09, 9.68, 43.02], [-2.56, 11.45, 42.6], [-7.56, 10.92, 41.03], [-4.61, 10.43, 40.77], [-7.23, 5.1, 40.59], [-6.69, 9.36, 38.71], [-5.47, 11.96, 38.54], [-2.53, 11.49, 38.31], [-7.47, 10.97, 36.75], [-3.94, 12.73, 36.36], [-4.94, 10.26, 36.23], [-4.76, 12.36, 33.9], [-5.75, 9.89, 33.77], [-2.22, 11.64, 33.38], [-7.16, 11.12, 31.82], [-4.23, 10.65, 31.59], [-6.91, 5.29, 31.39], [-6.33, 9.59, 29.45], [-5.11, 12.2, 29.32], [-2.18, 11.66, 29.12], [-7.2, 11.26, 27.44], [-3.6, 12.89, 27.12], [-4.7, 10.48, 27.19], [-10.57, 7.38, 42.78], [-7.65, 12.86, 43.02], [-8.02, 6.68, 42.6], [2.57, 6.15, 41.03], [-6.17, 13.6, 40.77], [-8.79, 8.28, 40.59], [-8.25, 12.54, 38.71], [-7.03, 15.14, 38.54], [-7.98, 6.73, 38.31], [2.66, 6.21, 36.75], [-9.4, 7.96, 36.36], [-6.49, 13.43, 36.23], [-10.21, 7.59, 33.9], [-7.31, 13.06, 33.77], [-7.68, 6.87, 33.38], [2.97, 6.35, 31.82], [-5.79, 13.83, 31.59], [-8.44, 8.47, 31.39], [-7.88, 12.78, 29.52], [-10.52, 7.45, 29.36], [-7.58, 6.93, 29.14], [3.06, 6.46, 27.55], [-8.98, 8.25, 27.17], [-6.1, 13.74, 27.18]], "largest_force_eV_per_A": 0.039}, "run_times": ["structure search with the learned potential PET-MAD and D3 (232 atoms): 237 s on 16 vCPUs (AMD EPYC).", "r²SCAN+rVV10 potentials and edges of a bulk crystal in our DFT code (4 atoms): 8 s on 16 vCPUs (Intel Xeon).", "HSE06 band edges of a bulk crystal in our DFT code (4 atoms): 19 s on 16 vCPUs (AMD EPYC).", "r²SCAN+rVV10 relaxation of a slab in our DFT code, 3 runs (112 to 232 atoms): 200 to 2,080 s each on 16 vCPUs (Intel Xeon).", "r²SCAN+rVV10 single point of a slab in our DFT code (232 atoms): 411 s on 60 vCPUs (Intel Xeon).", "r²SCAN+rVV10 single point of a slab in our DFT code, 2 runs (112 to 120 atoms): 148 to 257 s each on 16 vCPUs (Intel Xeon)."]}